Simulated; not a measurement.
{"formula": "BaWO3(SeO3)", "space_group": "P2_1/c", "property": "elastic stiffness", "method": {"name": "r²SCAN, from the stresses under strains of about 1% with the atoms relaxed, at 0 K", "program": "dft", "known_error": "In our tests of r²SCAN on semiconductors and insulators without moments, the bulk modulus was typically 6% from the measured one (167 crystals), and the shear modulus 4%, mostly too high (57)."}, "notes": ["The constants are the independent ones, in Voigt's notation, with x along a and y in the plane of a and b.", "The first three moduli are a polycrystal's, as Hill's means of Reuss's and Voigt's bounds, and they give the sound speeds and the Debye temperature. The hydrostatic bulk modulus is a single crystal's, in the limit of zero pressure. The minimum conductivity is Cahill's estimate of what vibrations alone would carry in the same solid fully disordered, at high temperature, and isn't the crystal's.", "An elastically stable crystal can still have unstable vibrations.", "The values leave out spin–orbit coupling.", "The remaining notes are on the crystal's structure and ground state.", "In a wide-gap oxide of Ti, V, Nb, Ta, Mo or W, the gap in r²SCAN is typically 0 to 15% below the measured edge of absorption, by our tests."], "values": {"bulk_modulus_GPa": 59.4, "shear_modulus_GPa": 29.7, "young_modulus_GPa": 76.3, "poisson_ratio": 0.29, "elastically_stable": true, "elastic_constants_GPa": {"C11": 93.7, "C12": 46.0, "C13": 32.2, "C22": 122, "C23": 47.0, "C33": 82.2, "C44": 46.0, "C55": 22.0, "C66": 28.5, "C15": 3.4, "C25": -2.5, "C35": 0.4, "C46": -3.9}, "density_g_per_cm3": 6.14, "hydrostatic_bulk_modulus_GPa": 57.8, "bulk_modulus_bounds_GPa": [57.8, 61.0], "shear_modulus_bounds_GPa": [28.5, 30.8], "universal_anisotropy_index": 0.47, "bulk_over_shear_modulus": 2.0, "young_moduli_along_x_y_z_GPa": [72.4, 85.5, 61.4], "linear_compressibilities_along_x_y_z_per_TPa": [6.68, 2.53, 8.11], "longitudinal_sound_speed_km_per_s": 4.01, "transverse_sound_speed_km_per_s": 2.2, "mean_sound_speed_km_per_s": 2.45, "debye_temperature_K": 296, "minimum_lattice_thermal_conductivity_W_per_m_K": 0.77}, "structure": {"cell": {"a": 6.302, "b": 10.174, "c": 8.399, "beta": 94.8}, "sites": [["Ba", "4e", 0.2462, 0.1908, 0.0115], ["W", "4e", 0.2671, 0.5806, 0.2309], ["Se", "4e", 0.2096, 0.601, 0.8228], ["O", "4e", 0.0615, 0.0207, 0.2285], ["O", "4e", 0.0851, 0.7375, 0.7388], ["O", "4e", 0.1077, 0.6138, 0.0034], ["O", "4e", 0.3089, 0.089, 0.6976], ["O", "4e", 0.3137, 0.5889, 0.4423], ["O", "4e", 0.4939, 0.153, 0.3251]], "relaxed_in": "r²SCAN", "starting_structure": "a guess, made by putting other elements into another crystal's structure, and relaxing or resizing it with learned potentials"}, "ground_state": {"method": "r²SCAN", "program": "dft", "energy_above_hull_meV_per_atom": 0, "magnetic_order": "none"}, "run_times": {"this_property": ["r²SCAN relaxation in a fixed cell for the elastic constants, 9 runs (36 atoms, 45 k-points): from 16 s (2 steps) to 99 s (7 steps) on 16 vCPUs (Intel Xeon), summing to 9.9 min."]}}